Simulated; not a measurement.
{"property": "how strain changes a point defect's energies", "host": "4H-SiC", "formula": "SiC", "defect": "C on a site of Si paired with Ti on a site of Si", "symbol": "C_Si–Ti_Si", "method": "Plane-wave PAW DFT, in a supercell of 400 sites with one k-point at Γ, Gaussian smearing of 0.01 eV and no symmetry, at 0 K and without vibrations, dispersion or spin–orbit coupling. Each charge starts from its own lowest site, structure and spin, which a search of many sites, rebonded shapes and random moves had found in r²SCAN and HSE06, without strain and with an older build. HSE06 relaxed the atoms to 0.005 eV/Å without strain, and to 0.01 at each strain of the series. DD-r²SCAN and r²SCAN each moved the atoms again, without strain. Each method has its own lattice and elastic constants, and its cutoff's middle is 390 eV in HSE06, 450 eV in DD-r²SCAN and 450 eV in r²SCAN. DD-r²SCAN is a dielectric-dependent global hybrid on r²SCAN, whose 15.1% of exact exchange is the inverse of r²SCAN's optical permittivity. G₀W₀ gives only the slope of the host's gap, on r²SCAN's orbitals and lattice and among 6×6×2 k-points. Each relaxed cell was searched for lower electronic states, with an open shell's net spin held. A strained one starts from the unstrained structure and magnetic order, so another form may come lower under strain. Dipoles come from the stress less the perfect supercell's, averaged over the defect's own symmetry. Charged formation energies have Kumagai and Oba's correction, with r²SCAN's static permittivity and its slope in the strain. Their dipoles take the band edge's own slope, in place of the program's estimated offset.", "known_error": "Against measurements, and as a share of their mean size, HSE06 missed the volumes of 12 dopants in Si, Ge, GaAs and diamond by 20% on average, the pressure shifts of 16 levels in Si, Ge, GaAs and InP by 19%, and the traceless dipoles of 6 defects in Si and diamond by 26%, with every clear sign right. Most of those levels' shifts are largely the band's own. No other host was checked, and so no oxide or nitride.", "definitions": "Strain and stress are positive in tension. The conventional cell's a lies along x and its b in the plane of x and y, and tensors are listed as xx, yy, zz, yz, xz and xy. The elastic dipole is minus the formation energy's slope in the strain, with the atoms' chemical potentials fixed. The relaxation volume is that energy's slope in the pressure, where 1 Å³ is 6.24 meV/GPa. It's the crystal's change of volume at a fixed number of sites. An atom's listed neighbours are only its nearest, and may leave out bonds that are over about a tenth longer. A charged defect's values depend on where its electrons go, and have the Fermi level tied to the valence band's top unless they name the conduction band. Where a strain splits either edge, dipoles and slopes take its mean, while the series takes the highest valence state and the lowest conduction one. Under biaxial strain the crystal is a film on the named plane with a free face, and under uniaxial stress a bar along the named direction with free sides, both by linear elasticity. Slopes are for the printed orientation under each equivalent plane or direction. The series takes at each sign the one that lowers the energy most, as if the defect could turn. Each charge is oriented and turned by itself, so the difference of two charges' printed slopes needn't be a level's. The values hold only for the printed form and its copies under the host's symmetry. Any form on an unlike site or along an unlike bond (basal instead of along c, or the reverse) wasn't strained, though it can lie close in energy and have slopes of the other sign.", "notes": [], "host_crystal": {"space_group": "P6_3mc", "a_b_c_Å": {"HSE06": [3.073, 3.073, 10.056], "DD-r²SCAN": [3.069, 3.069, 10.048], "r²SCAN": [3.078, 3.078, 10.077]}, "volume_per_atom_Å3": {"HSE06": 10.28, "DD-r²SCAN": 10.25, "r²SCAN": 10.33}, "bulk_modulus_GPa": {"HSE06": 233, "DD-r²SCAN": 235, "r²SCAN": 227}, "elastic_constants_in_HSE06_GPa": {"C11": 528, "C12": 115, "C13": 58, "C33": 577, "C44": 171, "C66": 207}, "band_gap_eV": {"HSE06": 3.15, "DD-r²SCAN": 3.51, "r²SCAN": 2.61}, "gap_under_pressure_meV_per_GPa": {"HSE06": 2.4, "DD-r²SCAN": 3.0, "r²SCAN": 2.2, "G₀W₀": 4.4}, "dipole_to_add_per_unit_charge_for_the_conduction_band_in_HSE06_eV": [-2.6, -2.6, 6.7, 0.0, 0.0, 0.0]}, "states": [{"charge": 0, "net_spin_μB": 0, "structure_in_HSE06": {"point_group_within_0.1_Å": "1", "in_words": "One Ti has 4 C at 1.98 to 2.04 Å, and lies on a site of Si, which in the perfect crystal has 4 neighbours at a mean 1.88 Å. One C has 4 C at 1.62 to 1.67 Å, and lies on a site of Si, which in the perfect crystal has 4 neighbours at a mean 1.88 Å. The host's other largest moves are C by 0.32 Å.", "nearest_atoms_Å": ["C -1.54 0.00 0.04", "Ti 1.54 0.00 -0.04", "C -0.26 0.81 -0.54", "C -2.88 0.77 -0.51", "C -1.50 -1.57 -0.51", "C -1.50 -0.01 1.71", "C 1.59 -1.90 -0.61", "C 3.22 0.93 -0.61", "C 1.59 -0.01 1.98"]}, "Bader_charges_and_volumes_in_HSE06": "Ti +1.87 e and 8.4 Å³; C +0.10 e and 6.9 Å³; the perfect host's C -2.87 e and 16.3 Å³; the perfect host's Si +2.87 e and 4.3 Å³", "elastic_dipole_eV": {"HSE06": [-2.8, -7.9, -11.5, 0.1, 0.1, -0.2], "DD-r²SCAN": [-2.4, -7.4, -11.1, 0.1, 0.2, -0.2], "r²SCAN": [-2.1, -7.1, -10.7, 0.2, 0.2, -0.2]}, "relaxation_volume_Å3": {"HSE06": -5.1, "DD-r²SCAN": -4.8, "r²SCAN": -4.7}, "slopes_of_the_formation_energy": {"meV_per_%_of_biaxial_strain": {"(0 0 1)": {"HSE06": 84, "DD-r²SCAN": 77, "r²SCAN": 73}}, "meV_per_%_of_strain_under_uniaxial_stress": {"[1 0 0]": {"HSE06": 2, "DD-r²SCAN": 1, "r²SCAN": 0}, "[1 1 0]": {"HSE06": 50, "DD-r²SCAN": 48, "r²SCAN": 46}, "[0 1 0]": {"HSE06": 47, "DD-r²SCAN": 44, "r²SCAN": 42}}}}, {"charge": -1, "net_spin_μB": 1, "structure_in_HSE06": {"point_group_within_0.04_Å": "1", "in_words": "One Ti has 4 C at 2.05 to 2.09 Å and 1 Si at 2.92 Å, and lies on a site of Si, which in the perfect crystal has 4 neighbours at a mean 1.88 Å. One C has 4 C at 1.59 to 1.68 Å, and lies on a site of Si, which in the perfect crystal has 4 neighbours at a mean 1.88 Å. The host's other largest moves are C by 0.37 Å. The largest moments, in μB, are 0.72 on Ti.", "nearest_atoms_Å": ["C -1.55 -0.01 0.06", "Ti 1.55 0.01 -0.06", "C -0.30 0.80 -0.51", "C -2.90 0.75 -0.48", "C -1.50 -1.59 -0.49", "C -1.50 -0.02 1.74", "C 1.60 -1.96 -0.62", "C 3.30 0.94 -0.60", "C 1.60 -0.01 2.03", "Si -0.02 0.85 -2.38"]}, "Bader_charges_and_volumes_in_HSE06": "Ti +1.69 e and 9.1 Å³; C +0.10 e and 6.8 Å³", "elastic_dipole_eV": {"HSE06": [0.5, -7.0, -7.2, 1.8, 0.1, -0.2], "DD-r²SCAN": [1.1, -6.5, -6.7, 1.9, 0.1, -0.2], "r²SCAN": [0.5, -6.4, -7.5, 1.7, 0.1, 0.0]}, "relaxation_volume_Å3": {"HSE06": -3.2, "DD-r²SCAN": -2.8, "r²SCAN": -3.2}, "relaxation_volume_with_the_Fermi_level_at_the_conduction_band_Å3": {"HSE06": -3.5, "DD-r²SCAN": -3.2, "r²SCAN": -3.5}, "slopes_of_the_formation_energy": {"meV_per_%_of_biaxial_strain": {"(0 0 1)": {"HSE06": 50, "DD-r²SCAN": 42, "r²SCAN": 45}}, "meV_per_%_of_strain_under_uniaxial_stress": {"[1 0 0]": {"HSE06": -26, "DD-r²SCAN": -29, "r²SCAN": -23}, "[1 1 0]": {"HSE06": 44, "DD-r²SCAN": 41, "r²SCAN": 38}, "[0 1 0]": {"HSE06": 41, "DD-r²SCAN": 38, "r²SCAN": 39}}}}], "levels": [{"transition": "(0/-1)", "above_the_valence_band_eV": {"HSE06": 2.82, "DD-r²SCAN": 2.98, "r²SCAN": 2.49}, "growth_of_its_distance_from_the_valence_band_meV_per_GPa": {"HSE06": 12, "DD-r²SCAN": 13, "r²SCAN": 10}, "growth_of_its_distance_from_the_conduction_band_meV_per_GPa": {"HSE06": -10, "DD-r²SCAN": -9, "r²SCAN": -7}}], "agreement_of_the_methods": "Each of the defect's volumes and slopes has 3 methods. Of the 12 that aren't close to zero, they agree on every sign, and their range is a median 13% of the largest size. They agree on the order of the charges' volumes.", "series_in_HSE06": {"hydrostatic_pressure": {"volume_change_%": [-1.5, 0.0, 1.5], "pressure_GPa": [3.6, 0.0, -3.38], "band_gap_eV": [3.154, 3.146, 3.137], "charge_0": {"change_in_formation_energy_meV": [-114, 0, 109], "mean_distance_from_Ti_to_its_4_nearest_C_Å": [2.001, 2.01, 2.02], "mean_distance_from_C_to_its_4_nearest_C_Å": [1.641, 1.65, 1.66]}, "charge_-1": {"change_in_formation_energy_meV": [-72, 0, 66], "mean_distance_from_Ti_to_its_4_nearest_C_Å": [2.054, 2.064, 2.075], "mean_distance_from_C_to_its_4_nearest_C_Å": [1.637, 1.647, 1.656]}, "(0/-1)_above_the_valence_band_eV": [2.863, 2.821, 2.778]}, "biaxial_strain_on_(0 0 1)": {"strain_%": [-2.0, -1.0, 0.0, 1.0, 2.0], "stress_GPa": [-13.71, -6.58, 0.0, 6.06, 11.62], "volume_change_per_unit_strain": 1.8, "band_gap_eV": [2.986, 3.073, 3.146, 3.145, 3.042], "rise_of_the_valence_top_beyond_its_mean_slope_meV": [14, 3, 0, 62, 158], "charge_0": {"change_in_formation_energy_meV": [-208, -94, 0, 75, 133], "mean_distance_from_Ti_to_its_4_nearest_C_Å": [1.986, 1.998, 2.01, 2.023, 2.036], "mean_distance_from_C_to_its_4_nearest_C_Å": [1.631, 1.64, 1.65, 1.66, 1.671]}, "charge_-1": {"change_in_formation_energy_meV": [-155, -64, 0, -20, -88], "mean_distance_from_Ti_to_its_4_nearest_C_Å": [2.036, 2.05, 2.064, 2.079, 2.093], "mean_distance_from_C_to_its_4_nearest_C_Å": [1.627, 1.637, 1.647, 1.657, 1.667]}, "(0/-1)_above_the_valence_band_eV": [2.874, 2.851, 2.821, 2.726, 2.599]}, "uniaxial_stress_along_[1 0 0]_unless_another_is_named": {"strain_%": [-1.0, 0.0, 1.0], "stress_GPa": [-5.12, 0.0, 4.87], "volume_change_per_unit_strain": 0.71, "band_gap_eV": [3.04, 3.146, 3.068], "rise_of_the_valence_top_beyond_its_mean_slope_meV": [55, 0, 50], "charge_0": {"direction": ["[1 1 0]", null, "[1 0 0]"], "change_in_formation_energy_meV": [-56, 0, -2], "mean_distance_from_Ti_to_its_4_nearest_C_Å": [2.006, 2.01, 2.016], "mean_distance_from_C_to_its_4_nearest_C_Å": [1.646, 1.65, 1.653]}, "charge_-1": {"direction": ["[1 1 0]", null, "[1 0 0]"], "change_in_formation_energy_meV": [-107, 0, -78], "mean_distance_from_Ti_to_its_4_nearest_C_Å": [2.059, 2.064, 2.071], "mean_distance_from_C_to_its_4_nearest_C_Å": [1.642, 1.647, 1.649]}, "(0/-1)_above_the_valence_band_eV": [2.77, 2.821, 2.745]}}, "run_times": ["HSE06 relaxation and search for lower states of the perfect supercell, in the DFT code (400 atoms): 36 s on one H200.", "HSE06 relaxation and search for lower states, in the DFT code, 2 runs (400 atoms): 37 to 47 s each on one H100.", "HSE06 relaxations and searches for lower states under strain of the perfect supercell, in the DFT code, 3 runs (400 atoms): 63 to 113 s each on one H200.", "HSE06 relaxations and searches for lower states under strain of the perfect supercell, in the DFT code (400 atoms): 61 s on one H100.", "HSE06 relaxations and searches for lower states under strain, in the DFT code, 2 runs (400 atoms): 240 to 321 s each on one H100.", "DD-r²SCAN relaxation and search for lower states of the perfect supercell, in the DFT code (400 atoms): 45 s on one H100.", "DD-r²SCAN relaxation and search for lower states, in the DFT code, 2 runs (400 atoms): 49 to 69 s each on one H100.", "r²SCAN relaxation and search for lower states of the perfect supercell, in the DFT code (400 atoms): 122 s on 16 vCPUs (AMD EPYC).", "r²SCAN relaxation and search for lower states, in the DFT code, 2 runs (400 atoms): 236 to 406 s each on 16 vCPUs (Intel Xeon 6975P-C)."]}